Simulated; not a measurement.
{"material": "R-3m Pt₃Te₄(0001) on Pnma YAlO₃(110)", "family": "metals on semiconductors and insulators", "design": {"substrate": "YAlO3", "film": "Pt3Te4", "fit": 1}, "method": "One abrupt interface between two stoichiometric slabs in vacuum, at 0 K, with the film strained to the substrate. Indices are on the axes of each space group's standard setting. Each crystal was relaxed beforehand in r²SCAN+rVV10 in VASP. The learned potential PET-MAD ranked its faces and endings, and with D3 chose the arrangement, and but for magnetic metals and some other magnets set the film's thinning and inner displacements and each slab's far face, which DFT holds as they are. r²SCAN+rVV10 in our DFT code (PAW, 480 eV, dipole correction) relaxed up to 6 Å on each side of the interface, and the same atoms of each slab alone, for up to three pairs of endings. The values are those of the pair with the highest work of separation less the cost of its two cuts, which is the potential's less what the bare slabs gain in DFT. Band edges are those of the unstrained bulk crystals in HSE06, plus any spin–orbit shift from r²SCAN in VASP, lined up by the atoms' potentials in each slab's middle, and followed to the interface along any field there.", "check_against_measurements": {"summary": "The barriers were compared with published measurements on 249 pairs, whatever face was measured and with a pair's two barriers related by its measured gap, and were 0.45 eV off for electrons and 0.53 for holes (root mean square), with the largest misses on wide gaps. Their differences between two substrates under one metal beat predicting none, though for electrons only narrowly without the gaps of over 5 eV, but those between two metals on one substrate didn't: they were 0.44 eV off against 0.38, though 70% of those measured at 0.2 eV or more had the right sign. The works were compared with those of 62 pairs, mostly from liquid drops on ceramics or glass and then raised by 28% (the median by which the solid metals' calculated surface energies exceed their liquids' measured surface tensions), and were 0.76 J/m² too high on average, most of all on nitrides, SiC and diamond, and their differences were worse than predicting none (1.04 against 0.54 J/m²). The dipole is unchecked. Where two metals' barriers were calculated to differ by 0.65 eV or more, the measured difference was typically a third of that, so a ranking of metals is the calculation's, and may not hold in real contacts. The 25 electron barriers that were calculated at 0.6 eV or less, with 1.5 eV or more for holes, were 0.5 eV too low on average. About a fifth of the library was added after this comparison: most of its magnets, ordered alloys and semimetals, every crystal of over 24 atoms, and those with Pr, Nd or a noble gas. Eleven electron barriers with those metals, seven of them Cr's, were then 0.77 eV off, or 0.43 without Cr on BN, which was 2.2 eV too low. Three more were stopped unfinished.", "properties": {"electron barrier": {"bar": "missed, with an error in a change of substrate of 0.63 eV, against a bar of 0.40 and 1.31 for predicting no change", "least_change_taken_as_resolved": "0.65 eV"}, "hole barrier": {"bar": "missed, with an error in a change of substrate of 0.80 eV, against a bar of 0.40 and 1.71 for predicting no change", "least_change_taken_as_resolved": "0.8 eV"}}, "failed": {"a barrier's change between two metals on one substrate": "an error of 0.44 eV, against a bar of 0.40 and 0.38 for predicting no change", "work of separation": "an error in a change of 1.04 J/m², against a bar of 0.45 and 0.54 for predicting no change"}}, "known_limit": "Against measurements of liquid metals on crystals with a gap, this method's works of separation did worse than predicting no change. They are those of ideal, clean faces, and can be many times the measured ones, above all on diamond, SiC and nitrides.", "warnings": ["Nothing tests how far the two crystals would react in time, or whether this interface could be grown. Other faces, endings or oxygen contents can give very different values."], "caution": "Some of these results are doubtful; see the notes after them.", "substrate": {"formula": "YAlO3", "space_group": "Pnma", "lattice_lengths_A": [5.308, 7.359, 5.168], "face": "(110)", "cells_in_the_ending": 1, "outer_planes_before_relaxing": "O₂, YO at 0.4 Å, Al₂ at 1.2 Å, YO₂ at 2.0 Å (the cut goes through a plane of YO₅, and leaves it partly filled, with O₂)", "on_the_relaxed_bare_face": "each element's outermost atom lies at a depth of 0.0 Å for O, 0.2 Å for Y and 1.1 Å for Al", "hse06_gap_eV": 7.36, "r2scan_rvv10_gap_without_spin_orbit_coupling_eV": 6.24, "spin_orbit_coupling_included": true, "bare_ionisation_energy_eV": 7.78, "bare_electron_affinity_eV": 0.43}, "film": {"formula": "Pt3Te4", "space_group": "R-3m", "lattice_lengths_A": [3.997, 3.997, 36.232], "face": "(0001)", "cells_in_the_ending": 1, "outer_planes_before_relaxing": "Te, Pt at 1.2 Å, Pt at 2.7 Å", "on_the_relaxed_bare_face": "each element's outermost atom lies at a depth of 0.0 Å for Te and 1.3 Å for Pt", "note": "The lattice lengths are the unstrained crystal's, and the bare levels the strained film's.", "bare_work_function_eV": 4.74}, "fit": "7 cells of Pt₃Te₄(0001) on 2 of YAlO₃(110), with [5-4-10] along [001], in 93.8 Å² and 229 atoms; the film is strained by −0.9% and −2.3% in the plane and +2.7% along its normal", "values": {"electron_barrier_eV": 4.25, "hole_barrier_eV": 3.11, "work_of_separation_J_per_m2": 0.41, "shortest_distance_across_A": 2.94, "interface_dipole_eV": 0.07}, "standard_errors": {"electron_barrier_eV": 0.19, "hole_barrier_eV": 0.19, "interface_dipole_eV": 0.01, "shortest_distance_across_A": 0.06}, "definitions": {"electron_barrier_eV": "The substrate's conduction edge less the Fermi level.", "hole_barrier_eV": "The Fermi level less the substrate's valence edge.", "work_of_separation_J_per_m2": "The energy to part the interface into two relaxed slabs, with the film still strained.", "shortest_distance_across_A": "The shortest distance between an atom of the substrate and one of the film.", "interface_dipole_eV": "How far joining raises the film's levels against the substrate's, from where a common vacuum level puts them.", "standard_errors": "Rough allowances for tied endings, a field in a slab, charge in r²SCAN's bands or a semimetal's gap on the k-mesh. They aren't statistical, and leave out the method's own error."}, "search": ["the learned potential PET-MAD, with D3's dispersion, relaxed 128 placings of 4 pairs of endings, and has a work of separation of 0.46 J/m² for this one", "YAlO₃ ends, before relaxing and in one cell of its face, in O₂, YO at 0.4 Å, Al₂ at 1.2 Å, YO₂ at 2.0 Å (the cut goes through a plane of YO₅, and leaves it partly filled, with O₂)", "Pt₃Te₄ ends, before relaxing and in one cell of its face, in Te, Pt at 1.2 Å, Pt at 2.7 Å"], "other_endings": ["in the same DFT with YAlO₃ ending in YO, O₂ at 0.5 Å, Al₂ at 1.3 Å, YO₂ at 2.1 Å (the cut goes through a plane of Y₂O₄, and leaves it partly filled, with YO₂), which ranks 0.04 J/m² behind: electron barrier 4.62 eV, hole barrier 2.73 eV, dipole +0.10 eV and work of separation 0.42 J/m², with a bare ionisation energy of 7.38 eV for YAlO₃ and Te–O nearest across (its joined cell's furthest atom, of O, moved 1.13 Å)", "in the same DFT with YAlO₃ ending in YO, O₂ at 0.5 Å, Al₂ at 1.3 Å, YO₂ at 2.1 Å (the cut goes through a plane of Y₂O₄, and leaves it partly filled, with YO₂) and Pt₃Te₄ ending in Te, Pt at 1.4 Å, Te at 2.8 Å, which ranks 0.07 J/m² behind: electron barrier 4.32 eV, hole barrier 3.04 eV, dipole +0.31 eV and work of separation 0.39 J/m², with a bare ionisation energy of 7.38 eV for YAlO₃, a bare work function of 4.64 eV for Pt₃Te₄ and Te–O nearest across (its joined cell's furthest atom, of O, moved 1.15 Å)", "another pair of endings ties with the first, in this ranking or in the potential's alone, so its values could have come first"], "bonding": "shortest distance across 2.94 Å (Te–O, the film's atom first); contacts within 1.17 times their covalent radii and 0.7 Å of both atoms' shortest: Te–Y 3.2 per nm² at 3.11–3.74 Å", "structure": {"cell_A": [[-10.336, 0.0, 0.0], [-5.168, -9.073, 0.0], [0.0, 0.0, 44.8]], "symbols": "O O Y O Al Al O Y O O O O Y O Al Al O Y O O O O Y O Al Al O Y O O O O Y O Al Al O Y O O O O Y O Al Al O Y O O O O Y O Al Al O Y O O O O Y O Al Al O Y O O O O Y O Al Al O Y O O O O Y O Al Al O Y O O O O Y O Al Al O Y O O O O Y O Al Al O Y O O O O Y O Al Al O Y O O O O Y O Al Al O Y O O O O Y O Al Al O Y O O O O Y O Al Al O Y O O O O Y O Al Al O Y O O O O Y O Al Al O Y O O O O Y O Al Al O Y O O Te Pt Te Te Pt Pt Te Te Pt Te Te Pt Pt Te Te Pt Te Te Pt Pt Te Te Pt Te Te Pt Pt Te Te Pt Te Te Pt Pt Te Te Pt Te Te Pt Pt Te Te Pt Te Te Pt Pt Te", "substrate_atoms": 180, "positions_from_the_learned_potential_A": [[-8.19, -2.53, 6.67], [-6.03, -0.74, 6.89], [-5.12, -2.72, 6.88], [-6.15, -4.77, 6.91], [-10.29, -5.63, 7.98], [-7.55, -1.29, 7.76], [-8.96, -6.73, 8.23], [-10.33, -8.65, 8.55], [-9.73, -4.12, 8.76], [-6.6, -2.41, 8.87], [-9.23, -1.51, 8.83], [-7.38, -8.84, 8.87], [-7.56, -4.38, 8.79], [-6.28, -6.39, 9.11], [-7.82, -7.27, 9.79], [-10.27, -2.73, 9.92], [-9.3, -8.15, 10.57], [-7.81, -1.06, 10.74], [-8.21, -5.68, 10.74], [-6.19, -3.94, 10.93], [-8.8, -3.06, 11.01], [-5.6, -1.3, 11.05], [-5.25, -5.96, 11.2], [-6.71, -7.91, 11.31], [-10.34, -8.83, 12.02], [-7.75, -4.28, 11.96], [-8.82, -0.66, 12.72], [-10.28, -2.64, 12.87], [-9.91, -7.27, 13.01], [-6.69, -5.47, 13.09], [-9.27, -4.68, 13.1], [-7.32, -2.87, 13.19], [-7.69, -7.5, 13.32], [-6.23, -0.41, 13.47], [-7.75, -1.31, 14.17], [-10.34, -5.85, 14.17], [-9.27, -2.21, 14.87], [-7.81, -4.19, 15.02], [-8.18, -8.83, 15.16], [-6.23, -7.02, 15.25], [-8.82, -6.23, 15.25], [-5.6, -4.42, 15.34], [-5.23, -9.05, 15.47], [-6.69, -1.96, 15.62], [-10.34, -2.86, 16.32], [-7.75, -7.4, 16.32], [-8.82, -3.77, 17.03], [-10.28, -5.75, 17.18], [-9.91, -1.31, 17.31], [-6.69, -8.57, 17.4], [-9.27, -7.78, 17.4], [-7.32, -5.97, 17.49], [-7.69, -1.53, 17.62], [-6.23, -3.51, 17.77], [-7.75, -4.42, 18.48], [-10.34, -8.95, 18.48], [-9.27, -5.32, 19.18], [-7.81, -7.3, 19.33], [-8.18, -2.86, 19.46], [-6.23, -1.05, 19.55], [-8.82, -0.26, 19.56], [-5.6, -7.53, 19.64], [-5.23, -3.08, 19.78], [-6.69, -5.06, 19.93], [-10.33, -5.97, 20.63], [-7.75, -1.44, 20.66], [-8.79, -6.89, 21.35], [-10.25, -8.84, 21.44], [-9.89, -4.42, 21.6], [-6.72, -2.65, 21.65], [-9.3, -1.78, 21.73], [-7.29, -0.03, 21.89], [-7.68, -4.68, 21.92], [-6.2, -6.66, 22.1], [-7.69, -7.54, 22.87], [-10.4, -3.0, 22.75], [-9.24, -8.41, 23.53], [-7.95, -1.34, 23.76], [-8.14, -5.97, 23.8], [-6.27, -4.24, 23.8], [-8.89, -3.33, 23.81], [-5.79, -1.61, 23.91], [-5.17, -6.16, 24.14], [-6.54, -8.08, 24.46], [-5.23, -0.09, 24.66], [-7.98, -4.47, 24.9], [-9.26, -0.97, 25.7], [-10.39, -2.96, 25.83], [-9.54, -4.98, 25.75], [-7.25, -3.4, 26.08], [-3.02, -2.53, 6.67], [-0.86, -0.74, 6.89], [-10.29, -2.72, 6.88], [-11.32, -4.77, 6.91], [-5.12, -5.63, 7.98], [-2.38, -1.29, 7.76], [-14.12, -6.73, 8.23], [-5.16, -8.65, 8.55], [-4.56, -4.12, 8.76], [-1.43, -2.41, 8.87], [-4.06, -1.51, 8.83], [-12.54, -8.84, 8.87], [-12.73, -4.38, 8.79], [-11.45, -6.39, 9.11], [-12.99, -7.27, 9.79], [-5.1, -2.73, 9.92], [-14.47, -8.15, 10.57], [-2.65, -1.06, 10.74], [-13.38, -5.68, 10.74], [-11.36, -3.94, 10.93], [-3.64, -3.06, 11.01], [-10.77, -1.3, 11.05], [-10.41, -5.96, 11.2], [-11.88, -7.91, 11.31], [-5.17, -8.83, 12.02], [-2.59, -4.28, 11.96], [-3.65, -0.66, 12.72], [-5.11, -2.64, 12.87], [-4.74, -7.27, 13.01], [-11.85, -5.47, 13.09], [-4.1, -4.68, 13.1], [-2.15, -2.87, 13.19], [-12.86, -7.5, 13.32], [-1.07, -0.41, 13.47], [-2.58, -1.31, 14.17], [-5.17, -5.85, 14.17], [-4.1, -2.21, 14.87], [-2.64, -4.19, 15.02], [-13.35, -8.83, 15.16], [-11.4, -7.02, 15.25], [-3.65, -6.23, 15.25], [-10.77, -4.42, 15.34], [-10.4, -9.05, 15.47], [-1.52, -1.96, 15.62], [-5.17, -2.86, 16.32], [-12.92, -7.4, 16.32], [-3.65, -3.77, 17.03], [-5.11, -5.75, 17.18], [-4.74, -1.31, 17.31], [-11.85, -8.57, 17.4], [-14.44, -7.78, 17.4], [-12.49, -5.97, 17.49], [-2.52, -1.53, 17.62], [-11.4, -3.51, 17.77], [-2.58, -4.42, 18.48], [-5.17, -8.95, 18.48], [-4.1, -5.32, 19.18], [-12.98, -7.3, 19.33], [-3.01, -2.86, 19.46], [-1.07, -1.05, 19.55], [-3.65, -0.26, 19.56], [-10.77, -7.53, 19.64], [-10.4, -3.08, 19.78], [-11.85, -5.06, 19.93], [-5.16, -5.97, 20.63], [-2.59, -1.45, 20.69], [-13.96, -6.89, 21.33], [-5.11, -8.84, 21.45], [-4.75, -4.42, 21.58], [-1.52, -2.66, 21.64], [-4.17, -1.79, 21.69], [-2.13, -0.05, 21.93], [-12.88, -4.65, 21.88], [-11.37, -6.64, 22.08], [-12.86, -7.51, 22.83], [-5.24, -3.0, 22.73], [-14.4, -8.39, 23.52], [-2.75, -1.37, 23.95], [-13.31, -5.95, 23.75], [-11.46, -4.23, 23.8], [-3.74, -3.32, 23.72], [-10.9, -1.59, 23.89], [-10.36, -6.17, 24.11], [-11.73, -8.07, 24.41], [-10.35, -0.09, 24.68], [-2.76, -4.4, 24.82], [-4.16, -0.92, 25.72], [-5.18, -3.02, 25.77], [-4.22, -4.97, 25.75], [-2.21, -2.99, 25.79], [-5.21, -2.02, 38.13], [-11.11, -8.94, 36.69], [-7.4, -1.6, 35.27], [-5.19, -2.06, 32.56], [-11.04, -8.97, 31.27], [-3.65, -0.28, 29.76], [-5.15, -2.05, 28.67], [-5.95, -5.91, 38.13], [-6.68, -3.75, 36.69], [-8.14, -5.49, 35.27], [-5.88, -5.94, 32.51], [-6.64, -3.79, 31.25], [-4.41, -4.27, 29.77], [-5.88, -5.96, 28.44], [-8.9, -3.32, 38.13], [-9.63, -1.16, 36.69], [-11.1, -2.9, 35.27], [-8.87, -3.33, 32.52], [-9.62, -1.17, 31.25], [-7.4, -1.59, 29.81], [-8.84, -3.33, 28.57], [-9.64, -7.2, 38.13], [-10.37, -5.05, 36.69], [-11.83, -6.78, 35.27], [-9.58, -7.2, 32.5], [-10.32, -5.05, 31.22], [-8.09, -5.52, 29.72], [-9.55, -7.25, 28.42], [-12.59, -4.61, 38.13], [-2.98, -2.46, 36.69], [-4.45, -4.19, 35.27], [-12.55, -4.64, 32.51], [-2.98, -2.49, 31.26], [-11.11, -2.9, 29.75], [-12.51, -4.7, 28.52], [-13.33, -8.5, 38.13], [-3.72, -6.35, 36.69], [-5.19, -8.08, 35.27], [-13.29, -8.54, 32.52], [-3.65, -6.4, 31.23], [-11.75, -6.84, 29.75], [-13.23, -8.54, 28.48], [-1.52, -0.72, 38.13], [-7.41, -7.64, 36.69], [-3.71, -0.3, 35.27], [-1.51, -0.73, 32.51], [-7.36, -7.65, 31.2], [-5.13, -8.1, 29.72], [-1.44, -0.74, 28.46]], "relaxed_positions_A": [[-8.19, -2.53, 6.67], [-6.03, -0.74, 6.89], [-5.12, -2.72, 6.88], [-6.15, -4.77, 6.91], [-10.29, -5.63, 7.98], [-7.55, -1.29, 7.76], [-8.96, -6.73, 8.23], [-10.33, -8.65, 8.55], [-9.73, -4.12, 8.76], [-6.6, -2.41, 8.87], [-9.23, -1.51, 8.83], [-7.38, -8.84, 8.87], [-7.56, -4.38, 8.79], [-6.28, -6.39, 9.11], [-7.82, -7.27, 9.79], [-10.27, -2.73, 9.92], [-9.3, -8.15, 10.57], [-7.81, -1.06, 10.74], [-8.21, -5.68, 10.74], [-6.19, -3.94, 10.93], [-8.8, -3.06, 11.01], [-5.6, -1.3, 11.05], [-5.25, -5.96, 11.2], [-6.71, -7.91, 11.31], [-10.34, -8.83, 12.02], [-7.75, -4.28, 11.96], [-8.82, -0.66, 12.72], [-10.28, -2.64, 12.87], [-9.91, -7.27, 13.01], [-6.69, -5.47, 13.09], [-9.27, -4.68, 13.1], [-7.32, -2.87, 13.19], [-7.69, -7.5, 13.32], [-6.23, -0.41, 13.47], [-7.75, -1.31, 14.17], [-10.34, -5.85, 14.17], [-9.27, -2.21, 14.87], [-7.81, -4.19, 15.02], [-8.18, -8.83, 15.16], [-6.23, -7.02, 15.25], [-8.82, -6.23, 15.25], [-5.6, -4.42, 15.34], [-5.23, -9.05, 15.47], [-6.69, -1.96, 15.62], [-10.34, -2.86, 16.32], [-7.75, -7.4, 16.32], [-8.82, -3.77, 17.03], [-10.28, -5.75, 17.18], [-9.91, -1.31, 17.31], [-6.69, -8.57, 17.4], [-9.27, -7.78, 17.4], [-7.32, -5.97, 17.49], [-7.69, -1.53, 17.62], [-6.23, -3.51, 17.77], [-7.75, -4.42, 18.48], [-10.34, -8.95, 18.48], [-9.27, -5.32, 19.18], [-7.81, -7.3, 19.33], [-8.18, -2.86, 19.46], [-6.23, -1.05, 19.55], [-8.82, -0.26, 19.56], [-5.6, -7.53, 19.64], [-5.23, -3.08, 19.78], [-6.69, -5.06, 19.93], [-10.33, -5.97, 20.64], [-7.75, -1.44, 20.66], [-8.79, -6.89, 21.35], [-10.25, -8.84, 21.44], [-9.89, -4.42, 21.61], [-6.72, -2.65, 21.66], [-9.3, -1.78, 21.73], [-7.29, -0.03, 21.88], [-7.68, -4.68, 21.92], [-6.2, -6.66, 22.1], [-7.69, -7.55, 22.87], [-10.4, -3.01, 22.75], [-9.23, -8.41, 23.54], [-7.95, -1.34, 23.74], [-8.13, -5.98, 23.81], [-6.28, -4.23, 23.81], [-8.89, -3.33, 23.82], [-5.8, -1.61, 23.91], [-5.17, -6.16, 24.12], [-6.53, -8.09, 24.45], [-5.24, -0.1, 24.65], [-7.97, -4.48, 24.92], [-9.27, -0.98, 25.7], [-10.4, -2.97, 25.81], [-9.55, -4.98, 25.76], [-7.23, -3.46, 26.13], [-3.02, -2.53, 6.67], [-0.86, -0.74, 6.89], [-10.29, -2.72, 6.88], [-11.32, -4.77, 6.91], [-5.12, -5.63, 7.98], [-2.38, -1.29, 7.76], [-14.12, -6.73, 8.23], [-5.16, -8.65, 8.55], [-4.56, -4.12, 8.76], [-1.43, -2.41, 8.87], [-4.06, -1.51, 8.83], [-12.54, -8.84, 8.87], [-12.73, -4.38, 8.79], [-11.45, -6.39, 9.11], [-12.99, -7.27, 9.79], [-5.1, -2.73, 9.92], [-14.47, -8.15, 10.57], [-2.65, -1.06, 10.74], [-13.38, -5.68, 10.74], [-11.36, -3.94, 10.93], [-3.64, -3.06, 11.01], [-10.77, -1.3, 11.05], [-10.41, -5.96, 11.2], [-11.88, -7.91, 11.31], [-5.17, -8.83, 12.02], [-2.59, -4.28, 11.96], [-3.65, -0.66, 12.72], [-5.11, -2.64, 12.87], [-4.74, -7.27, 13.01], [-11.85, -5.47, 13.09], [-4.1, -4.68, 13.1], [-2.15, -2.87, 13.19], [-12.86, -7.5, 13.32], [-1.07, -0.41, 13.47], [-2.58, -1.31, 14.17], [-5.17, -5.85, 14.17], [-4.1, -2.21, 14.87], [-2.64, -4.19, 15.02], [-13.35, -8.83, 15.16], [-11.4, -7.02, 15.25], [-3.65, -6.23, 15.25], [-10.77, -4.42, 15.34], [-10.4, -9.05, 15.47], [-1.52, -1.96, 15.62], [-5.17, -2.86, 16.32], [-12.92, -7.4, 16.32], [-3.65, -3.77, 17.03], [-5.11, -5.75, 17.18], [-4.74, -1.31, 17.31], [-11.85, -8.57, 17.4], [-14.44, -7.78, 17.4], [-12.49, -5.97, 17.49], [-2.52, -1.53, 17.62], [-11.4, -3.51, 17.77], [-2.58, -4.42, 18.48], [-5.17, -8.95, 18.48], [-4.1, -5.32, 19.18], [-12.98, -7.3, 19.33], [-3.01, -2.86, 19.46], [-1.07, -1.05, 19.55], [-3.65, -0.26, 19.56], [-10.77, -7.53, 19.64], [-10.4, -3.08, 19.78], [-11.85, -5.06, 19.93], [-5.17, -5.97, 20.63], [-2.59, -1.45, 20.7], [-13.97, -6.89, 21.33], [-5.11, -8.84, 21.45], [-4.76, -4.43, 21.59], [-1.51, -2.67, 21.63], [-4.17, -1.8, 21.68], [-2.14, -0.05, 21.93], [-12.88, -4.65, 21.88], [-11.37, -6.64, 22.08], [-12.86, -7.51, 22.83], [-5.25, -2.99, 22.73], [-14.39, -8.39, 23.52], [-2.75, -1.35, 23.98], [-13.3, -5.94, 23.74], [-11.46, -4.23, 23.81], [-3.74, -3.31, 23.72], [-10.9, -1.59, 23.88], [-10.36, -6.18, 24.1], [-11.73, -8.07, 24.39], [-10.34, -0.1, 24.67], [-2.76, -4.4, 24.81], [-4.2, -0.92, 25.74], [-5.18, -3.03, 25.77], [-4.21, -4.98, 25.74], [-2.22, -3.0, 25.8], [-5.19, -2.02, 38.1], [-11.09, -8.94, 36.66], [-7.39, -1.6, 35.24], [-5.14, -2.08, 32.6], [-11.01, -8.99, 31.33], [-3.63, -0.3, 29.83], [-5.12, -2.05, 28.72], [-5.93, -5.91, 38.1], [-6.66, -3.75, 36.66], [-8.12, -5.49, 35.24], [-5.84, -5.96, 32.55], [-6.61, -3.81, 31.31], [-4.4, -4.28, 29.8], [-5.87, -5.99, 28.5], [-8.88, -3.31, 38.1], [-9.61, -1.16, 36.66], [-11.08, -2.89, 35.24], [-8.84, -3.36, 32.56], [-9.6, -1.21, 31.29], [-7.38, -1.6, 29.86], [-8.8, -3.35, 28.61], [-9.62, -7.2, 38.1], [-10.35, -5.05, 36.66], [-11.82, -6.78, 35.24], [-9.55, -7.22, 32.54], [-10.3, -5.08, 31.27], [-8.08, -5.53, 29.77], [-9.53, -7.27, 28.47], [-12.58, -4.61, 38.1], [-2.97, -2.46, 36.66], [-4.43, -4.19, 35.24], [-12.52, -4.67, 32.56], [-2.94, -2.52, 31.31], [-11.09, -2.92, 29.77], [-12.5, -4.72, 28.55], [-13.31, -8.5, 38.1], [-3.7, -6.35, 36.66], [-5.17, -8.08, 35.24], [-13.26, -8.58, 32.56], [-3.62, -6.43, 31.28], [-11.74, -6.86, 29.79], [-13.22, -8.56, 28.51], [-1.5, -0.72, 38.1], [-7.4, -7.64, 36.66], [-3.69, -0.3, 35.24], [-1.48, -0.76, 32.55], [-7.32, -7.66, 31.28], [-5.12, -8.12, 29.77], [-1.44, -0.75, 28.49]], "largest_force_eV_per_A": 0.149}, "notes_on_the_results": {"warnings": ["YAlO₃'s bare levels, and so the dipole, are those of its partly filled plane, and may be far from a real surface's. So may the line-up, where the crystals hardly bond."]}, "run_times": ["structure search with the learned potential PET-MAD and D3 (229 atoms): 1,638 s on 16 vCPUs (AMD EPYC).", "r²SCAN+rVV10 potentials and edges of a bulk crystal in our DFT code (20 atoms): 11 s on 16 vCPUs (AMD EPYC).", "HSE06 band edges of a bulk crystal in our DFT code (20 atoms): 8 s on 16 vCPUs (AMD EPYC).", "r²SCAN+rVV10 relaxation of a slab in our DFT code, 7 runs (49 to 229 atoms): 53 to 1,495 s each on 16 vCPUs (AMD EPYC, Intel Xeon).", "r²SCAN+rVV10 single point of a slab in our DFT code, 3 runs (229 atoms): 406 to 487 s each on 60 vCPUs (Intel Xeon).", "r²SCAN+rVV10 single point of a slab in our DFT code, 4 runs (49 to 180 atoms): 33 to 217 s each on 16 vCPUs (AMD EPYC, Intel Xeon)."]}